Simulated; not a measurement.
{"formula": "MgCo2In5", "space_group": "P4_2/m", "property": "Bader charges", "method": {"name": "r²SCAN, with Bader's analysis of the density", "program": "our DFT code", "known_error": "In our tests on over 100 crystals, our DFT code's and VASP's mean charges of an element differed by 0.01 e in the median, and by about 0.3 e at most, in perchlorates, where our DFT code's match a calculation with all the electrons."}, "notes": ["Sites are numbered by element in the order of the structure's list, and are given only where an element's atoms differ by 0.05 e or more.", "A Bader charge is not an oxidation state: in a salt it's usually smaller, and in an alloy it also counts how the atoms share the space.", "Our own script averages the atoms' charges, and gives any maximum of the density on a bond between two like atoms of a non-metal or metalloid to those atoms.", "Electrons between the atoms, as in an electride, count as an atom's unless the density has a maximum there.", "The remaining notes are on the crystal's structure and ground state.", "r²SCAN can give a metal moments that are too large, or that the real one lacks, and can choose the wrong order."], "structure": {"cell": {"a": 6.846, "c": 6.865}, "sites": [["Mg", "2a", 0, 0, 0], ["Co", "4j", 0.1527, 0.3558, 0], ["In", "2b", 0.5, 0.5, 0], ["In", "8k", 0.1481, 0.665, 0.2423]], "relaxed_in": "r²SCAN", "starting_structure": "a guess, made by putting other elements into another crystal's structure, and relaxing or resizing it with learned potentials"}, "values": {"mean_charges_e": {"Mg": 1.51, "Co": -0.72, "In": -0.01}, "charges_of_unlike_sites_e": {"In1": 0.15, "In2": -0.05}, "mean_basin_volumes_Å3": {"Mg": 6.9, "Co": 16.3, "In": 24.3}}, "ground_state": {"method": "r²SCAN", "program": "our DFT code", "energy_above_hull_meV_per_atom": 0, "magnetic_order": "ferromagnetic"}, "run_times": {"this_property": ["Our DFT code, r²SCAN single point with Bader charges (16 atoms, 512 k-points, spin-polarised): 1.7 min on 16 vCPUs (AMD EPYC)."]}}